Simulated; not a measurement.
{"material": "a (111) superlattice of perovskite BaTiO₃ and BaSnO₃, with 1 and 1 planes of cations in turn, stress-free", "wanted": "its energy against competing phases", "series": ["a (111) superlattice of perovskite BaTiO₃ and another oxide, with 1 and 1 planes of cations in turn, stress-free: that oxide changes", "a (hkl) superlattice of perovskite BaTiO₃ and BaSnO₃, with 1 and 1 planes of cations in turn, stress-free: the layers' plane changes", "a (111) superlattice of perovskite BaTiO₃ and BaSnO₃, stress-free: the number of planes of each changes"], "method": "Plane-wave PAW DFT in VASP 6.6.1 (a patched build, r10), at 0 K and without spin, in a neutral periodic cell, Ba₈Ti₄Sn₄O₂₄. It has a cutoff of 600 eV, mostly the GW potentials, a correction for Pulay stress, and 8 k-points, moved a quarter of a step off Γ. The learned potential PET-MAD searched for distortions from 34 shaken starts, and PBEsol relaxed its lowest minimum. Each functional relaxed the atoms and the lattice itself, and went on downhill wherever a vibration at Γ was unstable, alone or with a strain, whose stiffness was taken from the learned potential. So only distortions with this cell's period were tried. Each other phase has its own search and relaxations, in a cell and on a k-mesh of its own. HSE06's energies are for the r²SCAN+rVV10 structures, as PBEsol's on a fine k-mesh plus the hybrid's change from it on a coarse one.", "definitions": "A formula unit is that of the undoped host, BaTiO₃, with its share of any added or missing atoms. Energies have no zero-point or thermal part, and no surfaces. A cell's framework is the bonds of the cations on Ti's sites, up to 1.3 times each one's mean length. The cell counts as its phase while it keeps most of the ideal framework's bonds, gains few others, and keeps roughly its shape, so it may be tilted, distorted, or rebuilt around a dopant. Coordinations are Hoppe's effective ones. Other compounds of these elements, which weren't tried, may lie lower.", "known_errors": ["These energies have no check against measurements for such oxides.", "No superlattice has a check against measurements.", "In four cases, finer k-meshes moved these energies by up to 1.5 meV per formula unit (6% of that difference), and HSE06's by up to 4 meV (1% of that one).", "The learned potential slightly favours polar forms. Of the first 135 cells that were searched again from another seed, two ended lower, by 1 and 4 meV per formula unit. "], "a_formula_unit_could_split_into": {"perovskite BaTiO₃": 0.5, "perovskite BaSnO₃": 0.5}, "its energy over the compounds into which it could split, in meV per formula unit": {"r²SCAN+rVV10": -24.0, "PBEsol": -34.4, "LDA": -45.1, "HSE06": -7.3, "methods_agree_on_the_sign": "yes"}, "each_phase_in_r²SCAN+rVV10": {"perovskite": {"space_group": "Fm-3m", "a_b_c_A": [4.051, 4.051, 4.051], "volume_per_formula_unit_A3": 66.49, "mean_bond_A_and_coordination": {"Ba": [2.865, 12.0], "Sn": [2.074, 6.0], "Ti": [1.977, 6.0]}, "framework's_bonds": {"ideal": 48, "lost": 0, "new": 0}, "largest_shift_from_an_ideal_site_A": 0.05, "HSE06_gap_eV": 4.57}, "perovskite BaTiO₃": {"space_group": "R3m", "a_b_c_A": [4.005, 4.005, 4.007], "volume_per_formula_unit_A3": 64.27, "mean_bond_A_and_coordination": {"Ba": [2.829, 11.9], "Ti": [1.952, 5.1]}, "framework's_bonds": {"ideal": 24, "lost": 0, "new": 0}, "largest_shift_from_an_ideal_site_A": 0.19, "HSE06_gap_eV": 3.87}, "perovskite BaSnO₃": {"space_group": "Pm-3m", "a_b_c_A": [4.121, 4.121, 4.121], "volume_per_formula_unit_A3": 69.98, "mean_bond_A_and_coordination": {"Ba": [2.914, 12.0], "Sn": [2.06, 6.0]}, "framework's_bonds": {"ideal": 24, "lost": 0, "new": 0}, "largest_shift_from_an_ideal_site_A": 0.0, "HSE06_gap_eV": 2.63}}, "run_times": ["a search with the learned potential PET-MAD, 3 runs (20 to 40 atoms): 73 to 118 s each on 16 vCPUs (AMD EPYC).", "PBEsol relaxation in VASP, 2 runs (40 atoms): 359 to 439 s each on 32 vCPUs (AMD EPYC).", "PBEsol forces on displaced atoms in VASP (40 atoms): 740 s on 32 vCPUs (AMD EPYC).", "r²SCAN+rVV10 relaxation in VASP (40 atoms): 1,505 s on 32 vCPUs (Intel Xeon).", "PBEsol permittivity and Born charges by perturbation theory in VASP, 2 runs (40 atoms): 2,336 to 2,963 s each on 32 vCPUs (AMD EPYC).", "r²SCAN+rVV10 forces on displaced atoms in VASP (40 atoms): 1,399 s on 32 vCPUs (Intel Xeon).", "r²SCAN+rVV10 relaxation under constant forces in VASP (40 atoms): 1,029 s on 32 vCPUs (AMD EPYC).", "r²SCAN+rVV10 levels on a fine mesh in VASP (40 atoms): 932 s on 32 vCPUs (AMD EPYC).", "PBEsol relaxation under constant forces in VASP (40 atoms): 461 s on 32 vCPUs (AMD EPYC).", "PBEsol levels on a fine mesh in VASP, 2 runs (40 atoms): 688 to 732 s each on 32 vCPUs (AMD EPYC).", "LDA relaxation in VASP (40 atoms): 552 s on 32 vCPUs (AMD EPYC).", "LDA forces on displaced atoms in VASP (40 atoms): 543 s on 32 vCPUs (AMD EPYC).", "LDA permittivity and Born charges by perturbation theory in VASP (40 atoms): 3,694 s on 32 vCPUs (AMD EPYC).", "LDA relaxation under constant forces in VASP (40 atoms): 306 s on 32 vCPUs (AMD EPYC).", "LDA levels on a fine mesh in VASP (40 atoms): 514 s on 32 vCPUs (AMD EPYC).", "HSE06 single point in VASP, 3 runs (20 to 40 atoms): 410 to 760 s each on 32 vCPUs (AMD EPYC, Intel Xeon).", "dielectric-dependent hybrid single point in VASP (40 atoms): 764 s on 32 vCPUs (AMD EPYC).", "PBEsol relaxation in VASP, 7 runs (20 atoms): 140 to 409 s each on 16 vCPUs (AMD EPYC, Intel Xeon).", "PBEsol forces on displaced atoms in VASP, 4 runs (20 atoms): 578 to 845 s each on 16 vCPUs (AMD EPYC).", "r²SCAN+rVV10 relaxation in VASP, 2 runs (20 atoms): 628 to 1,662 s each on 16 vCPUs (AMD EPYC).", "PBEsol permittivity and Born charges by perturbation theory in VASP, 2 runs (20 atoms): 1,086 to 1,120 s each on 16 vCPUs (AMD EPYC, Intel Xeon).", "r²SCAN+rVV10 forces on displaced atoms in VASP, 4 runs (20 atoms): 716 to 1,218 s each on 16 vCPUs (AMD EPYC).", "LDA relaxation in VASP, 2 runs (20 atoms): 174 to 349 s each on 16 vCPUs (AMD EPYC, Intel Xeon).", "LDA forces on displaced atoms in VASP, 2 runs (20 atoms): 438 to 547 s each on 16 vCPUs (AMD EPYC).", "PBEsol levels on a fine mesh in VASP, 2 runs (20 atoms): 127 to 291 s each on 16 vCPUs (AMD EPYC, Intel Xeon)."]}